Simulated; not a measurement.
{"material": "Fm-3m GeTe(100) on P6₃/mmc GaS(0001)", "family": "junctions of semiconductors and insulators", "design": {"substrate": "GaS", "film": "GeTe Fm-3m", "fit": 1}, "method": "One abrupt interface between two stoichiometric slabs in vacuum, at 0 K, with the film strained to the substrate. Indices are on the axes of each space group's standard setting. Each crystal was relaxed beforehand in r²SCAN+rVV10 in VASP. The learned potential PET-MAD ranked its faces and endings, and with D3 chose the arrangement, and but for magnetic metals and some other magnets set the film's thinning and inner displacements and each slab's far face, which DFT holds as they are. r²SCAN+rVV10 in our DFT code (PAW, 480 eV, dipole correction) relaxed up to 6 Å on each side of the interface, and the same atoms of each slab alone, for up to three pairs of endings. The values are those of the pair with the highest work of separation less the cost of its two cuts, which is the potential's less what the bare slabs gain in DFT. Band edges are those of the unstrained bulk crystals in HSE06, plus any spin–orbit shift from r²SCAN in VASP, lined up by the atoms' potentials in each slab's middle, and followed to the interface along any field there.", "check_against_measurements": {"summary": "The valence offsets were compared with published measurements on 103 pairs, whatever face was measured, and the conduction offsets on 40, many of them derived from measured gaps. They were 0.91 and 0.93 eV off (root mean square). Half of the valence offsets were within 0.38 eV, but 19 missed by over 1 eV, and the worst by 3.9 eV. Sorted afterwards, those with a face that is said to be made neutral by a partly filled plane, or with a warning of a field, did no better than predicting no change, and those with a gap of over 6 eV were about 1.2 eV off. The work and the dipole are unchecked. About a fifth of the library was added after this comparison: most of its magnets, ordered alloys and semimetals, every crystal of over 24 atoms, and those with Pr, Nd or a noble gas.", "properties": {"valence offset": {"bar": "missed, with a mean error in a change of 0.92 eV, against a bar of 0.35 and 1.76 for predicting no change", "least_change_taken_as_resolved": "0.95 eV"}, "conduction offset": {"bar": "missed, with a mean error in a change of 0.70 eV, against a bar of 0.35 and 1.42 for predicting no change", "least_change_taken_as_resolved": "0.95 eV"}}}, "known_limit": "Our DFT code often warns that a k-mesh, which is shifted off Γ, lacks the crystal's symmetry. For 107 bulk crystals with that warning, the HSE06 gaps were within 0.1 eV of VASP's. Its effect on the slabs is untested.", "warnings": ["Spin–orbit coupling may close or invert GeTe's gap, which these edges don't allow for, so they may be out by a few tenths of an eV.", "Nothing tests how far the two crystals would react in time, or whether this interface could be grown. Other faces, endings or oxygen contents can give very different values."], "substrate": {"formula": "GaS", "space_group": "P6_3/mmc", "lattice_lengths_A": [3.578, 3.578, 15.471], "face": "(0001)", "cells_in_the_ending": 1, "outer_planes_before_relaxing": "S, Ga at 1.1 Å", "on_the_relaxed_bare_face": "each element's outermost atom lies at a depth of 0.0 Å for S and 1.1 Å for Ga", "hse06_gap_eV": 2.28, "r2scan_rvv10_gap_without_spin_orbit_coupling_eV": 1.82, "spin_orbit_coupling_included": true, "bare_ionisation_energy_eV": 6.06, "bare_electron_affinity_eV": 3.79}, "film": {"formula": "GeTe", "space_group": "Fm-3m", "lattice_lengths_A": [5.945, 5.945, 5.945], "face": "(100)", "cells_in_the_ending": 1, "outer_planes_before_relaxing": "GeTe, GeTe at 3.0 Å", "on_the_relaxed_bare_face": "each element's outermost atom lies at a depth of 0.0 Å for Te and 0.2 Å for Ge", "note": "The lattice lengths are the unstrained crystal's, and the bare levels the strained film's.", "hse06_gap_eV": 0.28, "r2scan_rvv10_gap_without_spin_orbit_coupling_eV": 0.12, "spin_orbit_coupling_included": true, "bare_ionisation_energy_eV": 4.38, "bare_electron_affinity_eV": 4.1}, "fit": "3 cells of GeTe(100) on 5 of GaS(0001), with [001] along [1-100], in 55.4 Å² and 108 atoms; the film is strained by +4.3% and +0.3% in the plane and +0.0% along its normal", "values": {"valence_offset_eV": 1.71, "conduction_offset_eV": -0.29, "work_of_separation_J_per_m2": 0.3, "shortest_distance_across_A": 3.67, "interface_dipole_eV": 0.03, "alignment": "straddling (type I), with the lower conduction edge in GeTe and the higher valence edge in GeTe"}, "standard_errors": {}, "definitions": {"valence_offset_eV": "The film's valence edge less the substrate's.", "conduction_offset_eV": "The film's conduction edge less the substrate's.", "work_of_separation_J_per_m2": "The energy to part the interface into two relaxed slabs, with the film still strained.", "shortest_distance_across_A": "The shortest distance between an atom of the substrate and one of the film.", "interface_dipole_eV": "How far joining raises the film's levels against the substrate's, from where a common vacuum level puts them."}, "search": ["the learned potential PET-MAD, with D3's dispersion, relaxed 32 placings, and has a work of separation of 0.30 J/m² for this one", "GaS ends, before relaxing and in one cell of its face, in S, Ga at 1.1 Å", "GeTe ends, before relaxing and in one cell of its face, in GeTe, GeTe at 3.0 Å"], "other_endings": [], "bonding": "shortest distance across 3.67 Å (Ge–S, the film's atom first); contacts within 1.17 times their covalent radii and 0.7 Å of both atoms' shortest: none", "structure": {"cell_A": [[0.0, 6.198, 0.0], [-8.946, -3.099, 0.0], [0.0, 0.0, 57.6]], "symbols": "S Ga Ga S S Ga Ga S S Ga Ga S S Ga Ga S S Ga Ga S S Ga Ga S S Ga Ga S S Ga Ga S S Ga Ga S S Ga Ga S S Ga Ga S S Ga Ga S S Ga Ga S S Ga Ga S S Ga Ga S Ge Te Ge Te Ge Te Ge Te Ge Te Ge Te Ge Te Ge Te Ge Te Ge Te Ge Te Ge Te Ge Te Ge Te Ge Te Ge Te Ge Te Ge Te Ge Te Ge Te Ge Te Ge Te Ge Te Ge Te", "substrate_atoms": 60, "positions_from_the_learned_potential_A": [[-7.16, 2.07, 6.61], [-5.37, 1.04, 7.69], [-5.37, 1.03, 10.14], [-7.16, 2.07, 11.22], [-5.37, 1.03, 14.37], [-7.16, 2.07, 15.44], [-7.16, 2.07, 17.88], [-5.37, 1.03, 18.95], [-7.16, 2.07, 22.1], [-5.37, 1.03, 23.17], [-5.37, 1.04, 25.61], [-7.16, 2.06, 26.71], [-3.58, 2.07, 6.61], [-1.79, 1.04, 7.69], [-1.79, 1.03, 10.14], [-3.58, 2.07, 11.22], [-1.79, 1.03, 14.37], [-3.58, 2.07, 15.44], [-3.58, 2.07, 17.88], [-1.79, 1.03, 18.95], [-3.58, 2.07, 22.1], [-1.79, 1.03, 23.18], [-1.79, 1.03, 25.62], [-3.58, 2.08, 26.7], [-5.37, -1.03, 6.61], [-3.58, 4.13, 7.69], [-3.58, 4.13, 10.14], [-5.37, -1.03, 11.22], [-3.58, 4.13, 14.37], [-5.37, -1.03, 15.44], [-5.37, -1.03, 17.88], [-3.58, 4.13, 18.95], [-5.37, -1.03, 22.1], [-3.58, 4.13, 23.17], [-3.57, 4.14, 25.61], [-5.36, -1.02, 26.7], [-8.95, -1.03, 6.61], [-7.16, -2.06, 7.69], [-7.15, -2.07, 10.14], [-8.95, -1.03, 11.22], [-7.16, -2.07, 14.37], [-8.95, -1.03, 15.44], [-8.95, -1.03, 17.88], [-7.16, -2.07, 18.95], [-8.95, -1.03, 22.1], [-7.16, -2.07, 23.18], [-7.15, -2.07, 25.62], [-8.94, -1.05, 26.7], [-1.79, 5.17, 6.61], [-0.0, 4.13, 7.69], [-8.94, 1.03, 10.14], [-1.79, 5.16, 11.22], [0.0, 4.13, 14.37], [-1.79, 5.16, 15.44], [-1.79, 5.16, 17.88], [0.0, 4.13, 18.95], [-1.79, 5.16, 22.1], [-0.0, 4.13, 23.18], [-0.0, 4.13, 25.63], [-1.79, 5.16, 26.71], [-3.25, 0.88, 50.84], [-3.11, 3.65, 50.99], [-3.24, 3.93, 48.18], [-3.11, 0.57, 48.08], [-3.18, 0.72, 44.96], [-3.18, 3.82, 44.96], [-3.18, 3.82, 41.99], [-3.18, 0.72, 41.99], [-3.18, 0.72, 39.02], [-3.18, 3.82, 39.02], [-3.18, 3.82, 36.05], [-3.18, 0.72, 36.05], [-3.23, 0.82, 32.82], [-3.1, 3.66, 32.9], [-3.26, 3.98, 30.13], [-3.11, 0.56, 30.04], [-0.27, 3.98, 50.84], [-0.13, 0.55, 50.99], [-0.25, 0.83, 48.18], [-0.13, 3.66, 48.08], [-0.19, 3.82, 44.96], [-0.19, 0.72, 44.96], [-0.19, 0.72, 41.99], [-0.19, 3.82, 41.99], [-0.19, 3.82, 39.02], [-0.19, 0.72, 39.02], [-0.19, 0.72, 36.05], [-0.19, 3.82, 36.05], [-0.25, 3.93, 32.81], [-0.12, 0.57, 32.89], [-0.28, 0.9, 30.12], [-0.13, 3.69, 30.03], [-6.23, 3.98, 50.84], [-6.09, 0.55, 50.99], [-6.22, 0.83, 48.18], [-6.09, 3.66, 48.08], [-6.16, 3.82, 44.96], [-6.16, 0.72, 44.96], [-6.16, 0.72, 41.99], [-6.16, 3.82, 41.99], [-6.16, 3.82, 39.02], [-6.16, 0.72, 39.02], [-6.16, 0.72, 36.05], [-6.16, 3.82, 36.05], [-6.22, 3.92, 32.82], [-6.08, 0.56, 32.9], [-6.24, 0.89, 30.13], [-6.1, 3.67, 30.04]], "relaxed_positions_A": [[-7.16, 2.07, 6.61], [-5.37, 1.04, 7.69], [-5.37, 1.03, 10.14], [-7.16, 2.07, 11.22], [-5.37, 1.03, 14.37], [-7.16, 2.07, 15.44], [-7.16, 2.07, 17.88], [-5.37, 1.03, 18.95], [-7.16, 2.07, 22.1], [-5.37, 1.03, 23.17], [-5.37, 1.04, 25.61], [-7.16, 2.06, 26.69], [-3.58, 2.07, 6.61], [-1.79, 1.04, 7.69], [-1.79, 1.03, 10.14], [-3.58, 2.07, 11.22], [-1.79, 1.03, 14.37], [-3.58, 2.07, 15.44], [-3.58, 2.07, 17.88], [-1.79, 1.03, 18.95], [-3.58, 2.07, 22.1], [-1.79, 1.03, 23.17], [-1.8, 1.03, 25.61], [-3.58, 2.09, 26.68], [-5.37, -1.03, 6.61], [-3.58, 4.13, 7.69], [-3.58, 4.13, 10.14], [-5.37, -1.03, 11.22], [-3.58, 4.13, 14.37], [-5.37, -1.03, 15.44], [-5.37, -1.03, 17.88], [-3.58, 4.13, 18.95], [-5.37, -1.03, 22.1], [-3.58, 4.13, 23.17], [-3.58, 4.15, 25.6], [-5.36, -1.02, 26.69], [-8.95, -1.03, 6.61], [-7.16, -2.06, 7.69], [-7.15, -2.07, 10.14], [-8.95, -1.03, 11.22], [-7.16, -2.07, 14.37], [-8.95, -1.03, 15.44], [-8.95, -1.03, 17.88], [-7.16, -2.07, 18.95], [-8.95, -1.03, 22.1], [-7.15, -2.07, 23.18], [-7.15, -2.07, 25.61], [-8.94, -1.05, 26.68], [-1.79, 5.17, 6.61], [-0.0, 4.13, 7.69], [-8.94, 1.03, 10.14], [-1.79, 5.16, 11.22], [0.0, 4.13, 14.37], [-1.79, 5.16, 15.44], [-1.79, 5.16, 17.88], [0.0, 4.13, 18.95], [-1.79, 5.16, 22.1], [-0.0, 4.13, 23.17], [-0.0, 4.13, 25.61], [-1.79, 5.17, 26.69], [-3.28, 0.78, 50.79], [-3.13, 3.55, 50.94], [-3.26, 3.83, 48.13], [-3.14, 0.47, 48.04], [-3.2, 0.62, 44.92], [-3.2, 3.72, 44.92], [-3.2, 3.72, 41.94], [-3.2, 0.62, 41.94], [-3.2, 0.62, 38.97], [-3.2, 3.72, 38.97], [-3.2, 3.72, 36.0], [-3.2, 0.62, 36.0], [-3.14, 0.81, 32.84], [-3.23, 3.64, 32.92], [-3.12, 3.97, 30.16], [-3.22, 0.53, 30.04], [-0.29, 3.88, 50.79], [-0.15, 0.45, 50.94], [-0.28, 0.74, 48.13], [-0.16, 3.57, 48.04], [-0.22, 3.72, 44.92], [-0.22, 0.62, 44.92], [-0.22, 0.62, 41.94], [-0.22, 3.72, 41.94], [-0.22, 3.72, 38.97], [-0.22, 0.62, 38.97], [-0.22, 0.62, 36.0], [-0.22, 3.72, 36.0], [-0.16, 3.92, 32.84], [-0.24, 0.56, 32.92], [-0.13, 0.89, 30.16], [-0.24, 3.66, 30.04], [-6.26, 3.88, 50.79], [-6.12, 0.45, 50.94], [-6.24, 0.74, 48.13], [-6.12, 3.57, 48.04], [-6.18, 3.72, 44.92], [-6.18, 0.62, 44.92], [-6.18, 0.62, 41.94], [-6.18, 3.72, 41.94], [-6.18, 3.72, 38.97], [-6.18, 0.62, 38.97], [-6.18, 0.62, 36.0], [-6.18, 3.72, 36.0], [-6.12, 3.92, 32.84], [-6.21, 0.55, 32.92], [-6.1, 0.88, 30.16], [-6.21, 3.64, 30.04]], "largest_force_eV_per_A": 0.014}, "run_times": ["structure search with the learned potential PET-MAD and D3 (108 atoms): 176 s on 16 vCPUs (AMD EPYC).", "r²SCAN+rVV10 potentials and edges of a bulk crystal in our DFT code, 2 runs (2 to 8 atoms): 3 to 5 s each on 16 vCPUs (AMD EPYC).", "HSE06 band edges of a bulk crystal in our DFT code, 2 runs (2 to 8 atoms): 5 s each on 16 vCPUs (AMD EPYC).", "r²SCAN+rVV10 relaxation of a slab in our DFT code, 3 runs (48 to 108 atoms): 20 to 213 s each on 16 vCPUs (AMD EPYC).", "r²SCAN+rVV10 single point of a slab in our DFT code, 3 runs (48 to 108 atoms): 27 to 157 s each on 16 vCPUs (AMD EPYC)."]}